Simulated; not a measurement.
{"series": "Selective deposition: each precursor on a layer of Et₂S [diethyl sulfide] on bare Ru(0001)", "what_changes": "the precursor", "about": "These values are gathered from the members' own records, and the series may have further members that aren't given here. A pair of members is compared in the methods that have both. The methods disagree on it if two put it in opposite orders, each by more than any stated margin, and it's otherwise too close to tell if one is within that margin. Signs are counted likewise. A percentage is null where the mean size is within the margin. Agreement between methods doesn't show that they're right.", "quantities": [{"quantity": "the whole precursor's adsorption energy on the full layer, in eV", "methods_and_checks": ["Plane-wave PAW DFT on slabs in the DFT code. Learned potentials proposed the structures, r²SCAN+rVV10 converged them, and any other method is a single point on those. Energies have no zero-point terms. Each member has the fastest of its searched reactions, by transition-state theory at 250 °C and 10 Pa, so the sort can change along the series. A product can fall back until its by-product leaves, or until a further step uses it up, which is assumed to take a second. An H atom that splits off an arriving molecule on a metal is assumed not to return. The layer is one packing in a small periodic cell, on an ideal slab, and a missing molecule repeats in every cell. A real layer has a range of gaps, and boundaries and dirt, and can spread aside to make room. A co-reactant can also change it, as by hydrolysing a silane's remaining ligands. So these numbers don't say whether a real film grows. No barrier in a layer has been checked against a measurement. Forty cases on layers were searched again, from another seed and with twice the effort. In r²SCAN+rVV10, 76 bound states moved by 0.06 eV on average (5% of the binding), and three were lower by 0.2 to 0.9 eV. 126 reactions' tops moved by 0.15 eV (13% of their mean distance from the gas's level): 12 were lower by 0.2 to 1.3 eV, and 14 higher by 0.2 to 1.0. So the fastest rate at 250 °C moved over a hundredfold on 17 of 75 faces. Both searches share their potentials and their rules for sites, and can miss the same path. These are calculated steps on ideal slabs, and no forecast of whether or where a film grows, even where the methods agree. A rule that we built on such steps called 22 of 50 published cases of selective deposition rightly (44%), where always saying “no selectivity” gets 25."], "members": [{"member": "Hf(NMe₂)₄ [tetrakis(dimethylamido)hafnium]", "r²SCAN+rVV10": -0.89, "rev-vdW-DF2": -0.74, "optB88-vdW": -1.06}, {"member": "HfCl₄ [hafnium tetrachloride]", "r²SCAN+rVV10": -1.71, "rev-vdW-DF2": -1.4, "optB88-vdW": -1.57}, {"member": "HfCp(NMe₂)₃ [(cyclopentadienyl)tris(dimethylamido)hafnium]", "r²SCAN+rVV10": -0.9, "rev-vdW-DF2": -0.77, "optB88-vdW": -1.1}, {"member": "Ru(tmm)(CO)₃ [tricarbonyl(trimethylenemethane)ruthenium]", "r²SCAN+rVV10": -0.68, "rev-vdW-DF2": -0.59, "optB88-vdW": -0.83}]}, {"quantity": "the energy of the fastest reaction's top on the full layer, from the reactants, in eV"}, {"quantity": "the whole precursor's adsorption energy on the layer with one molecule missing, in eV", "methods_and_checks": ["Plane-wave PAW DFT on slabs in the DFT code. Learned potentials proposed the structures, r²SCAN+rVV10 converged them, and any other method is a single point on those. Energies have no zero-point terms. Each member has the fastest of its searched reactions, by transition-state theory at 250 °C and 10 Pa, so the sort can change along the series. A product can fall back until its by-product leaves, or until a further step uses it up, which is assumed to take a second. An H atom that splits off an arriving molecule on a metal is assumed not to return. The layer is one packing in a small periodic cell, on an ideal slab, and a missing molecule repeats in every cell. A real layer has a range of gaps, and boundaries and dirt, and can spread aside to make room. A co-reactant can also change it, as by hydrolysing a silane's remaining ligands. So these numbers don't say whether a real film grows. No barrier in a layer has been checked against a measurement. Forty cases on layers were searched again, from another seed and with twice the effort. In r²SCAN+rVV10, 76 bound states moved by 0.06 eV on average (5% of the binding), and three were lower by 0.2 to 0.9 eV. 126 reactions' tops moved by 0.15 eV (13% of their mean distance from the gas's level): 12 were lower by 0.2 to 1.3 eV, and 14 higher by 0.2 to 1.0. So the fastest rate at 250 °C moved over a hundredfold on 17 of 75 faces. Both searches share their potentials and their rules for sites, and can miss the same path. These are calculated steps on ideal slabs, and no forecast of whether or where a film grows, even where the methods agree. A rule that we built on such steps called 22 of 50 published cases of selective deposition rightly (44%), where always saying “no selectivity” gets 25."], "members": [{"member": "Hf(NMe₂)₄ [tetrakis(dimethylamido)hafnium]", "r²SCAN+rVV10": -1.27, "rev-vdW-DF2": -1.02, "optB88-vdW": -1.36}, {"member": "HfCl₄ [hafnium tetrachloride]", "r²SCAN+rVV10": -2.92, "rev-vdW-DF2": -2.44, "optB88-vdW": -2.53}, {"member": "HfCp(NMe₂)₃ [(cyclopentadienyl)tris(dimethylamido)hafnium]", "r²SCAN+rVV10": -1.78, "rev-vdW-DF2": -1.47, "optB88-vdW": -1.64}, {"member": "Ru(tmm)(CO)₃ [tricarbonyl(trimethylenemethane)ruthenium]", "r²SCAN+rVV10": -3.7, "rev-vdW-DF2": -3.17, "optB88-vdW": -3.3}, {"member": "RuO₄ [ruthenium tetroxide]", "r²SCAN+rVV10": -4.64, "rev-vdW-DF2": -4.07, "optB88-vdW": -4.24}]}, {"quantity": "the energy of the fastest reaction's top on the layer with one molecule missing, from the reactants, in eV"}]}